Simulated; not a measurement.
{"material": "R-3 CrI₃(0001) on P4₁2₁2 SiO₂(001)", "family": "junctions of semiconductors and insulators", "design": {"substrate": "SiO2 P4_12_12", "film": "CrI3", "fit": 1}, "method": "One abrupt interface between two stoichiometric slabs in vacuum, at 0 K, with the film strained to the substrate. Indices are on the axes of each space group's standard setting. Each crystal was relaxed beforehand in r²SCAN+rVV10 in VASP. The learned potential PET-MAD ranked its faces and endings, and with D3 chose the arrangement, and but for magnetic metals and some other magnets set the film's thinning and inner displacements and each slab's far face, which DFT holds as they are. r²SCAN+rVV10 in our DFT code (PAW, 480 eV, dipole correction) relaxed up to 6 Å on each side of the interface, and the same atoms of each slab alone, for up to three pairs of endings. The values are those of the pair with the highest work of separation less the cost of its two cuts, which is the potential's less what the bare slabs gain in DFT. Band edges are those of the unstrained bulk crystals in HSE06, plus any spin–orbit shift from r²SCAN in VASP, lined up by the atoms' potentials in each slab's middle, and followed to the interface along any field there.", "check_against_measurements": {"summary": "The valence offsets were compared with published measurements on 103 pairs, whatever face was measured, and the conduction offsets on 40, many of them derived from measured gaps. They were 0.91 and 0.93 eV off (root mean square). Half of the valence offsets were within 0.38 eV, but 19 missed by over 1 eV, and the worst by 3.9 eV. Sorted afterwards, those with a face that is said to be made neutral by a partly filled plane, or with a warning of a field, did no better than predicting no change, and those with a gap of over 6 eV were about 1.2 eV off. The work and the dipole are unchecked. About a fifth of the library was added after this comparison: most of its magnets, ordered alloys and semimetals, every crystal of over 24 atoms, and those with Pr, Nd or a noble gas.", "properties": {"valence offset": {"bar": "missed, with a mean error in a change of 0.92 eV, against a bar of 0.35 and 1.76 for predicting no change", "least_change_taken_as_resolved": "0.95 eV"}, "conduction offset": {"bar": "missed, with a mean error in a change of 0.70 eV, against a bar of 0.35 and 1.42 for predicting no change", "least_change_taken_as_resolved": "0.95 eV"}}}, "known_limit": "Our DFT code often warns that a k-mesh, which is shifted off Γ, lacks the crystal's symmetry. For 107 bulk crystals with that warning, the HSE06 gaps were within 0.1 eV of VASP's. Its effect on the slabs is untested.", "warnings": ["HSE06 can miss a magnet's gap by over 1 eV. It makes those of iron(III)'s and chromium(III)'s oxides too wide, and those of manganese(II)'s compounds too narrow.", "Nothing tests how far the two crystals would react in time, or whether this interface could be grown. Other faces, endings or oxygen contents can give very different values."], "caution": "Some of these results are doubtful; see the notes after them.", "substrate": {"formula": "SiO2", "space_group": "P4_12_12", "lattice_lengths_A": [4.954, 4.954, 6.855], "face": "(001)", "cells_in_the_ending": 1, "outer_planes_before_relaxing": "O, Si at 0.4 Å, O at 0.9 Å, O at 1.7 Å", "on_the_relaxed_bare_face": "each element's outermost atom lies at a depth of 0.0 Å for O and 1.4 Å for Si", "hse06_gap_eV": 7.56, "r2scan_rvv10_gap_without_spin_orbit_coupling_eV": 6.27, "spin_orbit_coupling_included": false, "bare_ionisation_energy_eV": 11.46, "bare_electron_affinity_eV": 3.9}, "film": {"formula": "CrI3", "space_group": "R-3", "lattice_lengths_A": [6.891, 6.891, 19.985], "face": "(0001)", "cells_in_the_ending": 1, "outer_planes_before_relaxing": "I₃, Cr₂ at 1.6 Å", "on_the_relaxed_bare_face": "each element's outermost atom lies at a depth of 0.0 Å for I and 1.6 Å for Cr", "note": "The lattice lengths are the unstrained crystal's, and the bare levels the strained film's.", "hse06_gap_eV": 1.48, "r2scan_rvv10_gap_without_spin_orbit_coupling_eV": 1.33, "spin_orbit_coupling_included": true, "bare_ionisation_energy_eV": 5.96, "bare_electron_affinity_eV": 4.48}, "fit": "3 cells of CrI₃(0001) on 5 of SiO₂(001), with [11-20] along [110], in 122.7 Å² and 261 atoms; the film is strained by +1.7% and −2.2% in the plane and +0.3% along its normal", "values": {"valence_offset_eV": 3.92, "conduction_offset_eV": -2.16, "work_of_separation_J_per_m2": 0.31, "shortest_distance_across_A": 2.6, "interface_dipole_eV": -1.59, "alignment": "straddling (type I), with the lower conduction edge in CrI₃ and the higher valence edge in CrI₃"}, "standard_errors": {"work_of_separation_J_per_m2": 0.05, "valence_offset_eV": 0.55, "conduction_offset_eV": 0.55, "interface_dipole_eV": 0.55, "shortest_distance_across_A": 0.17}, "definitions": {"valence_offset_eV": "The film's valence edge less the substrate's.", "conduction_offset_eV": "The film's conduction edge less the substrate's.", "work_of_separation_J_per_m2": "The energy to part the interface into two relaxed slabs, with the film still strained.", "shortest_distance_across_A": "The shortest distance between an atom of the substrate and one of the film.", "interface_dipole_eV": "How far joining raises the film's levels against the substrate's, from where a common vacuum level puts them.", "standard_errors": "Rough allowances for tied endings, a field in a slab, charge in r²SCAN's bands or a semimetal's gap on the k-mesh. They aren't statistical, and leave out the method's own error."}, "search": ["the learned potential PET-MAD, with D3's dispersion, relaxed 32 placings of 2 pairs of endings, and has a work of separation of 0.23 J/m² for this one", "SiO₂ ends, before relaxing and in one cell of its face, in O, Si at 0.4 Å, O at 0.9 Å, O at 1.7 Å", "CrI₃ ends, before relaxing and in one cell of its face, in I₃, Cr₂ at 1.6 Å", "the potential has no spin, and was given Al in place of Cr", "in the search, magnetic CrI₃ kept its bulk's structure throughout"], "other_endings": ["in the same DFT with SiO₂ ending in O, Si at 1.3 Å, O at 1.7 Å, O at 2.5 Å, which ranks 0.10 J/m² behind: valence offset +5.01 eV, conduction offset −1.07 eV, dipole −0.49 eV and work of separation 0.20 J/m², with a bare ionisation energy of 11.46 eV for SiO₂ and I–O nearest across (its joined cell's furthest atom, of O, moved 2.45 Å; less sure, for states deep in a bare slab's gap, a rearranged joined cell, a rearranged bare slab and an unsettled relaxation)", "another pair of endings ties with the first, in this ranking or in the potential's alone, so its values could have come first"], "bonding": "shortest distance across 2.60 Å (I–Si, the film's atom first); contacts within 1.17 times their covalent radii and 0.7 Å of both atoms' shortest: I–Si 0.8 per nm² at 2.60 Å", "magnetism": ["bulk CrI₃ is ferromagnetic, with 3.2 µB on Cr and 3.0 µB for each formula unit, which came lowest from 8 collinear starts in VASP's r²SCAN before it was relaxed, by 2 meV for each magnetic atom; longer and non-collinear orders weren't tried, and the real crystal's may differ", "in our DFT code's spheres, which differ from VASP's, its magnetic atoms nearest the interface have 3.0 to 3.1 µB on Cr, against 3.0 to 3.1 µB on Cr at the bare face; inside the slab they have 3.0 to 3.1 µB on Cr", "CrI₃'s spin–orbit shifts are for one arbitrary direction of its spins", "with spins started as in the bulk, the joined cell has 72.0 µB, and its parts 72.0"], "moments_of_the_structures_atoms_bohr_magnetons": [0.0, 0.0, -0.0, 0.0, 0.0, -0.0, -0.0, 0.0, 0.0, 0.0, -0.0, 0.0, 0.0, -0.0, -0.0, 0.0, -0.0, -0.0, 0.0, 0.0, -0.0, 0.0, 0.0, 0.0, -0.0, 0.0, 0.0, 0.0, 0.0, -0.0, 0.0, -0.0, 0.0, -0.0, 0.0, -0.0, -0.0, 0.0, -0.0, 0.0, 0.0, -0.0, -0.0, 0.0, 0.0, 0.0, 0.0, -0.0, 0.0, 0.0, 0.0, -0.0, 0.0, -0.0, -0.0, -0.0, 0.0, 0.0, 0.0, 0.0, 0.0, 0.0, -0.0, 0.0, -0.0, -0.03, 0.0, -0.0, -0.0, 0.0, -0.0, -0.0, 0.0, 0.0, 0.0, 0.0, 0.0, 0.0, 0.0, -0.0, -0.0, 0.0, 0.0, -0.0, 0.0, 0.0, -0.0, 0.0, -0.0, 0.0, -0.0, 0.0, 0.0, -0.0, 0.0, 0.0, -0.0, 0.0, -0.0, 0.0, -0.0, 0.0, 0.0, -0.0, 0.0, 0.0, -0.0, 0.0, 0.0, 0.0, -0.0, 0.0, 0.0, -0.0, 0.0, 0.0, 0.0, -0.0, 0.0, -0.0, 0.0, -0.0, 0.0, 0.0, 0.0, 0.0, 0.0, 0.0, 0.0, 0.0, 0.0, -0.05, -0.0, 0.0, -0.0, -0.0, 0.0, -0.0, -0.0, -0.0, -0.0, -0.0, -0.0, -0.0, 0.0, -0.0, -0.0, 0.0, -0.0, -0.0, 0.0, -0.0, 0.0, 0.0, -0.0, 0.0, 0.0, 0.0, -0.0, -0.0, -0.0, -0.0, -0.0, -0.0, 0.0, -0.07, -0.07, -0.07, 3.05, 3.05, -0.07, -0.07, -0.07, -0.07, -0.07, -0.07, 3.05, 3.05, -0.07, -0.07, -0.07, -0.07, -0.07, -0.07, 3.05, 3.05, -0.07, -0.07, -0.07, -0.1, -0.08, -0.07, 3.11, 3.1, -0.08, -0.06, -0.05, -0.07, -0.07, -0.07, 3.05, 3.05, -0.07, -0.07, -0.07, -0.07, -0.07, -0.07, 3.05, 3.05, -0.07, -0.07, -0.07, -0.07, -0.07, -0.07, 3.06, 3.05, -0.07, -0.07, -0.07, -0.07, -0.06, -0.07, 3.06, 3.05, -0.1, -0.09, -0.07, -0.07, -0.07, -0.07, 3.05, 3.05, -0.07, -0.07, -0.07, -0.07, -0.07, -0.07, 3.05, 3.05, -0.07, -0.07, -0.07, -0.07, -0.07, -0.07, 3.05, 3.05, -0.07, -0.07, -0.07, -0.07, -0.07, -0.06, 3.06, 3.05, -0.09, -0.1, -0.07], "structure": {"cell_A": [[4.954, 4.954, 0.0], [-14.861, 9.907, 0.0], [0.0, 0.0, 57.6]], "symbols": "O Si O O Si O O Si O O Si O O Si O O Si O O Si O O Si O O Si O O Si O O Si O O Si O O Si O O Si O O Si O O Si O O Si O O Si O O Si O O Si O O Si O O Si O O Si O O Si O O Si O O Si O O Si O O Si O O Si O O Si O O Si O O Si O O Si O O Si O O Si O O Si O O Si O O Si O O Si O O Si O O Si O O Si O O Si O O Si O O Si O O Si O O Si O O Si O O Si O O Si O O Si O O Si O O Si O O Si O O Si O I I I Cr Cr I I I I I I Cr Cr I I I I I I Cr Cr I I I I I I Cr Cr I I I I I I Cr Cr I I I I I I Cr Cr I I I I I I Cr Cr I I I I I I Cr Cr I I I I I I Cr Cr I I I I I I Cr Cr I I I I I I Cr Cr I I I I I I Cr Cr I I I", "substrate_atoms": 165, "positions_from_the_learned_potential_A": [[-5.74, 11.22, 6.71], [-9.43, 10.85, 7.45], [-13.76, 9.39, 7.62], [-8.56, 11.82, 8.39], [-8.38, 13.36, 8.84], [-11.8, 8.62, 9.28], [-9.32, 13.68, 10.12], [-10.86, 8.94, 10.55], [-6.12, 10.48, 10.99], [-11.21, 8.0, 11.81], [-6.47, 11.42, 12.26], [-8.0, 11.21, 12.71], [-5.52, 11.08, 13.52], [-8.94, 10.87, 13.97], [-13.69, 9.34, 14.42], [-8.6, 11.82, 15.24], [-8.39, 13.35, 15.69], [-11.82, 8.6, 16.14], [-9.34, 13.69, 16.95], [-10.87, 8.94, 17.4], [-6.13, 10.48, 17.85], [-11.21, 8.0, 18.66], [-6.47, 11.42, 19.11], [-7.98, 11.2, 19.67], [-5.51, 11.08, 20.4], [-8.99, 10.88, 20.89], [-13.64, 9.35, 21.18], [-8.79, 11.87, 22.15], [-8.39, 13.39, 22.48], [-11.83, 8.51, 22.96], [-9.38, 14.0, 23.66], [-10.98, 7.82, 24.2], [-5.91, 11.13, 23.68], [-0.79, 6.26, 6.71], [-4.48, 5.9, 7.45], [-3.85, 9.39, 7.62], [-3.61, 6.87, 8.39], [-3.42, 8.41, 8.84], [-1.89, 8.62, 9.28], [-4.37, 8.73, 10.12], [-5.91, 3.99, 10.55], [-1.16, 5.53, 10.99], [-1.3, 8.0, 11.81], [-1.51, 6.47, 12.26], [-3.05, 6.26, 12.71], [-0.57, 6.13, 13.52], [-3.99, 5.92, 13.97], [-3.78, 9.34, 14.42], [-3.65, 6.86, 15.24], [-3.44, 8.39, 15.69], [-1.91, 8.6, 16.14], [-4.38, 8.73, 16.95], [-5.92, 3.99, 17.4], [-1.17, 5.52, 17.85], [-1.3, 8.0, 18.66], [-1.51, 6.47, 19.11], [-3.06, 6.31, 19.55], [-0.6, 6.1, 20.38], [-3.99, 5.93, 20.8], [-3.76, 9.34, 21.27], [-3.68, 6.85, 22.11], [-3.42, 8.37, 22.52], [-1.91, 8.54, 23.06], [-4.42, 8.85, 23.74], [-5.88, 4.59, 23.84], [-1.63, 3.37, 25.62], [-5.74, 6.26, 6.71], [-4.48, 10.85, 7.45], [-8.8, 9.39, 7.62], [-8.56, 6.87, 8.39], [-8.38, 8.41, 8.84], [-6.84, 8.62, 9.28], [-9.32, 8.73, 10.12], [-5.91, 8.94, 10.55], [-6.12, 5.53, 10.99], [-6.26, 8.0, 11.81], [-6.47, 6.47, 12.26], [-8.0, 6.26, 12.71], [-5.52, 6.13, 13.52], [-3.99, 10.87, 13.97], [-8.73, 9.34, 14.42], [-8.6, 6.86, 15.24], [-8.39, 8.39, 15.69], [-6.86, 8.6, 16.14], [-9.34, 8.73, 16.95], [-5.92, 8.94, 17.4], [-6.13, 5.52, 17.85], [-6.26, 8.0, 18.66], [-6.47, 6.47, 19.11], [-8.01, 6.22, 19.49], [-5.55, 6.14, 20.41], [-3.96, 10.88, 20.78], [-8.78, 9.38, 21.44], [-8.46, 6.85, 22.02], [-8.5, 8.34, 22.64], [-7.0, 8.68, 23.22], [-9.48, 8.4, 23.88], [-5.8, 9.6, 23.59], [-6.3, 5.89, 24.49], [-10.7, 11.22, 6.71], [0.48, 0.94, 7.45], [1.1, 4.43, 7.62], [1.34, 1.92, 8.39], [1.53, 3.46, 8.84], [3.06, 3.67, 9.28], [0.59, 3.77, 10.12], [-10.86, 13.9, 10.55], [-11.07, 10.48, 10.99], [-11.21, 12.95, 11.81], [-11.42, 11.42, 12.26], [-12.95, 11.21, 12.71], [-10.48, 11.08, 13.52], [-13.9, 10.87, 13.97], [1.17, 4.38, 14.42], [1.3, 1.91, 15.24], [1.51, 3.44, 15.69], [3.05, 3.65, 16.14], [0.57, 3.78, 16.95], [3.99, 3.99, 17.4], [-11.08, 10.48, 17.85], [-11.21, 12.95, 18.66], [-11.42, 11.42, 19.11], [-12.98, 11.24, 19.48], [-10.51, 11.04, 20.39], [-13.86, 10.9, 20.77], [1.13, 4.4, 21.37], [1.44, 1.9, 22.04], [1.42, 3.41, 22.61], [2.92, 3.82, 23.18], [0.46, 3.48, 23.87], [4.06, 4.78, 23.62], [-11.55, 7.88, 25.61], [-0.79, 1.31, 6.71], [0.48, 5.9, 7.45], [-3.85, 4.43, 7.62], [1.34, 6.87, 8.39], [-3.42, 3.46, 8.84], [-1.89, 3.67, 9.28], [-4.37, 3.77, 10.12], [-0.95, 3.99, 10.55], [3.79, 5.53, 10.99], [-1.3, 3.05, 11.81], [-1.51, 1.51, 12.26], [1.91, 6.26, 12.71], [-0.57, 1.17, 13.52], [0.96, 5.92, 13.97], [-3.78, 4.38, 14.42], [1.3, 6.86, 15.24], [-3.44, 3.44, 15.69], [-1.91, 3.65, 16.14], [-4.38, 3.78, 16.95], [-0.96, 3.99, 17.4], [3.78, 5.52, 17.85], [-1.3, 3.05, 18.66], [-1.51, 1.51, 19.11], [1.93, 6.23, 19.63], [-0.56, 1.19, 20.41], [0.93, 5.91, 20.86], [-3.76, 4.39, 21.21], [1.18, 6.88, 22.13], [-3.45, 3.46, 22.5], [-1.91, 3.58, 22.91], [-4.42, 3.97, 23.71], [-1.08, 3.04, 24.23], [-1.08, 1.32, 23.95], [-7.52, 8.95, 50.89], [-4.7, 6.4, 50.89], [-3.81, 10.21, 50.89], [-5.35, 8.52, 49.33], [-9.2, 7.42, 49.32], [-7.02, 6.99, 47.76], [-3.24, 7.89, 47.76], [-5.78, 10.69, 47.76], [-4.77, 6.2, 44.21], [-3.6, 10.26, 44.21], [-1.06, 7.46, 44.21], [-2.59, 5.77, 42.65], [-6.45, 4.67, 42.64], [-4.27, 4.24, 41.08], [-7.09, 6.79, 41.08], [-3.03, 7.94, 41.08], [-3.67, 10.05, 37.53], [-7.45, 9.16, 37.53], [-4.91, 6.36, 37.53], [-6.45, 4.67, 35.97], [-5.35, 8.52, 35.96], [-3.17, 8.09, 34.4], [-4.34, 4.04, 34.4], [-6.88, 6.84, 34.4], [-7.52, 8.95, 30.85], [-4.7, 6.4, 30.85], [-3.81, 10.21, 30.85], [-5.35, 8.52, 29.29], [-9.2, 7.42, 29.28], [-7.02, 6.99, 27.72], [-3.24, 7.89, 27.72], [-5.78, 10.69, 27.72], [-0.92, 7.3, 50.89], [1.9, 4.75, 50.89], [-2.16, 3.6, 50.89], [1.26, 6.87, 49.33], [-2.59, 5.77, 49.32], [-0.42, 5.34, 47.76], [-1.59, 1.28, 47.76], [-4.13, 4.08, 47.76], [1.83, 4.55, 44.21], [-1.95, 3.65, 44.21], [0.59, 0.85, 44.21], [4.01, 4.12, 42.65], [0.16, 3.02, 42.64], [2.34, 2.59, 41.08], [-0.48, 5.14, 41.08], [-1.38, 1.33, 41.08], [-2.02, 3.45, 37.53], [-0.85, 7.51, 37.53], [1.69, 4.7, 37.53], [0.16, 3.02, 35.97], [1.26, 6.87, 35.96], [-1.52, 1.49, 34.4], [2.27, 2.38, 34.4], [-0.28, 5.18, 34.4], [-0.92, 7.3, 30.85], [1.9, 4.75, 30.85], [-2.16, 3.6, 30.85], [1.26, 6.87, 29.29], [-2.59, 5.77, 29.28], [-0.42, 5.34, 27.72], [-1.59, 1.28, 27.72], [-4.13, 4.08, 27.72], [-14.13, 10.6, 50.89], [-11.31, 8.06, 50.89], [-10.42, 11.86, 50.89], [-11.95, 10.17, 49.33], [4.01, 4.12, 49.32], [-8.67, 13.6, 47.76], [-9.84, 9.54, 47.76], [-12.39, 12.34, 47.76], [-11.38, 7.85, 44.21], [-10.21, 11.91, 44.21], [-7.66, 9.11, 44.21], [-9.2, 7.42, 42.65], [-8.1, 11.27, 42.64], [-5.92, 10.84, 41.08], [-8.74, 13.39, 41.08], [-9.63, 9.59, 41.08], [-10.28, 11.71, 37.53], [0.8, 0.9, 37.53], [-11.52, 8.01, 37.53], [-8.1, 11.27, 35.97], [-11.95, 10.17, 35.96], [-9.77, 9.74, 34.4], [-5.99, 10.64, 34.4], [-8.53, 13.44, 34.4], [-14.13, 10.6, 30.85], [-11.31, 8.06, 30.85], [-10.42, 11.86, 30.85], [-11.95, 10.17, 29.29], [4.01, 4.12, 29.28], [-8.67, 13.6, 27.72], [-9.84, 9.54, 27.72], [-12.39, 12.34, 27.72]], "relaxed_positions_A": [[-5.74, 11.22, 6.71], [-9.43, 10.85, 7.45], [-13.76, 9.39, 7.62], [-8.56, 11.82, 8.39], [-8.38, 13.36, 8.84], [-11.8, 8.62, 9.28], [-9.32, 13.68, 10.12], [-10.86, 8.94, 10.55], [-6.12, 10.48, 10.99], [-11.21, 8.0, 11.81], [-6.47, 11.42, 12.26], [-8.0, 11.21, 12.71], [-5.52, 11.08, 13.52], [-8.94, 10.87, 13.97], [-13.69, 9.34, 14.42], [-8.6, 11.82, 15.24], [-8.39, 13.35, 15.69], [-11.82, 8.6, 16.14], [-9.34, 13.69, 16.95], [-10.87, 8.94, 17.4], [-6.13, 10.48, 17.85], [-11.21, 8.0, 18.66], [-6.47, 11.42, 19.11], [-7.98, 11.21, 19.67], [-5.48, 11.15, 20.38], [-8.98, 10.88, 20.91], [-13.69, 9.38, 21.18], [-8.86, 11.93, 22.13], [-8.38, 13.42, 22.46], [-11.79, 8.51, 22.79], [-9.32, 14.03, 23.68], [-10.99, 7.77, 24.04], [-5.81, 11.13, 23.53], [-0.79, 6.26, 6.71], [-4.48, 5.9, 7.45], [-3.85, 9.39, 7.62], [-3.61, 6.87, 8.39], [-3.42, 8.41, 8.84], [-1.89, 8.62, 9.28], [-4.37, 8.73, 10.12], [-5.91, 3.99, 10.55], [-1.16, 5.53, 10.99], [-1.3, 8.0, 11.81], [-1.51, 6.47, 12.26], [-3.05, 6.26, 12.71], [-0.57, 6.13, 13.52], [-3.99, 5.92, 13.97], [-3.78, 9.34, 14.42], [-3.65, 6.86, 15.24], [-3.44, 8.39, 15.69], [-1.91, 8.6, 16.14], [-4.38, 8.73, 16.95], [-5.92, 3.99, 17.4], [-1.17, 5.52, 17.85], [-1.3, 8.0, 18.66], [-1.51, 6.47, 19.11], [-3.05, 6.33, 19.58], [-0.58, 6.08, 20.37], [-3.99, 5.98, 20.84], [-3.78, 9.42, 21.37], [-3.73, 6.93, 22.13], [-3.51, 8.45, 22.62], [-1.96, 8.54, 23.1], [-4.44, 8.86, 23.88], [-5.9, 4.56, 23.87], [-1.59, 3.32, 25.63], [-5.74, 6.26, 6.71], [-4.48, 10.85, 7.45], [-8.8, 9.39, 7.62], [-8.56, 6.87, 8.39], [-8.38, 8.41, 8.84], [-6.84, 8.62, 9.28], [-9.32, 8.73, 10.12], [-5.91, 8.94, 10.55], [-6.12, 5.53, 10.99], [-6.26, 8.0, 11.81], [-6.47, 6.47, 12.26], [-8.0, 6.26, 12.71], [-5.52, 6.13, 13.52], [-3.99, 10.87, 13.97], [-8.73, 9.34, 14.42], [-8.6, 6.86, 15.24], [-8.39, 8.39, 15.69], [-6.86, 8.6, 16.14], [-9.34, 8.73, 16.95], [-5.92, 8.94, 17.4], [-6.13, 5.52, 17.85], [-6.26, 8.0, 18.66], [-6.47, 6.47, 19.11], [-8.0, 6.22, 19.53], [-5.53, 6.13, 20.39], [-3.95, 10.95, 20.85], [-8.68, 9.43, 21.51], [-8.36, 6.96, 22.02], [-8.39, 8.41, 22.74], [-6.99, 8.78, 23.47], [-9.5, 8.44, 23.89], [-5.83, 9.66, 24.12], [-6.27, 5.87, 24.54], [-10.7, 11.22, 6.71], [0.48, 0.94, 7.45], [1.1, 4.43, 7.62], [1.34, 1.92, 8.39], [1.53, 3.46, 8.84], [3.06, 3.67, 9.28], [0.59, 3.77, 10.12], [-10.86, 13.9, 10.55], [-11.07, 10.48, 10.99], [-11.21, 12.95, 11.81], [-11.42, 11.42, 12.26], [-12.95, 11.21, 12.71], [-10.48, 11.08, 13.52], [-13.9, 10.87, 13.97], [1.17, 4.38, 14.42], [1.3, 1.91, 15.24], [1.51, 3.44, 15.69], [3.05, 3.65, 16.14], [0.57, 3.78, 16.95], [3.99, 3.99, 17.4], [-11.08, 10.48, 17.85], [-11.21, 12.95, 18.66], [-11.42, 11.42, 19.11], [-12.98, 11.27, 19.47], [-10.5, 11.0, 20.36], [-13.86, 10.93, 20.77], [1.17, 4.42, 21.39], [1.48, 1.93, 22.02], [1.46, 3.43, 22.62], [2.96, 3.82, 23.2], [0.48, 3.5, 23.86], [4.11, 4.78, 23.66], [-11.74, 7.85, 25.39], [-0.79, 1.31, 6.71], [0.48, 5.9, 7.45], [-3.85, 4.43, 7.62], [1.34, 6.87, 8.39], [-3.42, 3.46, 8.84], [-1.89, 3.67, 9.28], [-4.37, 3.77, 10.12], [-0.95, 3.99, 10.55], [3.79, 5.53, 10.99], [-1.3, 3.05, 11.81], [-1.51, 1.51, 12.26], [1.91, 6.26, 12.71], [-0.57, 1.17, 13.52], [0.96, 5.92, 13.97], [-3.78, 4.38, 14.42], [1.3, 6.86, 15.24], [-3.44, 3.44, 15.69], [-1.91, 3.65, 16.14], [-4.38, 3.78, 16.95], [-0.96, 3.99, 17.4], [3.78, 5.52, 17.85], [-1.3, 3.05, 18.66], [-1.51, 1.51, 19.11], [1.92, 6.23, 19.61], [-0.56, 1.24, 20.41], [0.94, 5.93, 20.86], [-3.74, 4.44, 21.24], [1.2, 6.92, 22.1], [-3.44, 3.49, 22.52], [-1.9, 3.6, 22.94], [-4.43, 3.95, 23.72], [-1.06, 3.03, 24.23], [-1.04, 1.33, 23.88], [-7.61, 8.83, 50.62], [-4.79, 6.29, 50.62], [-3.9, 10.09, 50.62], [-5.43, 8.4, 49.06], [-9.29, 7.3, 49.05], [-7.11, 6.87, 47.49], [-3.32, 7.77, 47.49], [-5.87, 10.57, 47.49], [-4.86, 6.08, 43.94], [-3.69, 10.14, 43.94], [-1.15, 7.34, 43.94], [-2.68, 5.65, 42.38], [-6.53, 4.55, 42.37], [-4.36, 4.12, 40.81], [-7.18, 6.67, 40.81], [-3.12, 7.82, 40.81], [-3.76, 9.94, 37.26], [-7.54, 9.04, 37.26], [-5.0, 6.24, 37.26], [-6.53, 4.55, 35.7], [-5.43, 8.4, 35.69], [-3.25, 7.97, 34.13], [-4.43, 3.92, 34.13], [-6.97, 6.72, 34.13], [-7.5, 8.96, 30.39], [-4.78, 6.36, 30.52], [-3.95, 10.04, 30.3], [-5.43, 8.29, 28.71], [-9.17, 7.46, 29.01], [-7.17, 6.72, 27.36], [-3.26, 7.63, 27.26], [-6.05, 10.21, 26.65], [-1.01, 7.18, 50.62], [1.81, 4.63, 50.62], [-2.25, 3.49, 50.62], [1.17, 6.75, 49.06], [-2.68, 5.65, 49.05], [-0.5, 5.22, 47.49], [-1.67, 1.16, 47.49], [-4.22, 3.96, 47.49], [1.75, 4.43, 43.94], [-2.04, 3.53, 43.94], [0.51, 0.73, 43.94], [3.92, 4.0, 42.38], [0.07, 2.9, 42.37], [2.25, 2.47, 40.81], [-0.57, 5.02, 40.81], [-1.46, 1.21, 40.81], [-2.11, 3.33, 37.26], [-0.94, 7.39, 37.26], [1.61, 4.59, 37.26], [0.07, 2.9, 35.7], [1.17, 6.75, 35.69], [-1.6, 1.37, 34.13], [2.18, 2.26, 34.13], [-0.36, 5.07, 34.13], [-1.03, 7.24, 30.61], [1.86, 4.68, 30.73], [-2.21, 3.53, 30.68], [1.21, 6.78, 29.13], [-2.6, 5.64, 29.03], [-0.37, 5.23, 27.56], [-1.61, 1.15, 27.58], [-4.16, 3.97, 27.54], [-14.22, 10.49, 50.62], [-11.4, 7.94, 50.62], [-10.5, 11.74, 50.62], [-12.04, 10.05, 49.06], [3.92, 4.0, 49.05], [-8.76, 13.48, 47.49], [-9.93, 9.42, 47.49], [-12.47, 12.22, 47.49], [-11.46, 7.73, 43.94], [-10.29, 11.79, 43.94], [-7.75, 8.99, 43.94], [-9.29, 7.3, 42.38], [-8.19, 11.16, 42.37], [-6.01, 10.72, 40.81], [-8.83, 13.27, 40.81], [-9.72, 9.47, 40.81], [-10.36, 11.59, 37.26], [0.71, 0.78, 37.26], [-11.6, 7.89, 37.26], [-8.19, 11.16, 35.7], [-12.04, 10.05, 35.69], [-9.86, 9.62, 34.13], [-6.08, 10.52, 34.13], [-8.62, 13.32, 34.13], [-14.17, 10.51, 30.69], [-11.31, 7.94, 30.57], [-10.45, 11.7, 30.67], [-12.02, 10.11, 29.07], [3.98, 4.02, 29.15], [-8.74, 13.53, 27.54], [-9.93, 9.44, 27.46], [-12.44, 12.31, 27.54]], "largest_force_eV_per_A": 0.203}, "notes_on_the_results": {"warnings": ["Alone, the slab of SiO₂ has states deep in its gap, as a face that isn't fully reconstructed does. Its bare levels, the dipole and the work may therefore be far from a real surface's, and so may the line-up where the crystals hardly bond.", "The joined cell has rearranged, moving an atom of O in SiO₂ by 2.8 Å, and another search could end elsewhere.", "The crystals have begun to react or mix, and the values include that. These atoms have lost at least half of their shortest bonds to their own crystal, and are bonded to the other: 1 I of CrI₃ (from Cr to Si).", "Alone, the slab of SiO₂ has rearranged, moving an atom of O by 2.6 Å, much as in the joined cell. Its bare levels are that slab's, and the work is measured against it.", "Relaxation hadn't settled in the joined cell (0.20 eV/Å)."]}, "run_times": ["structure search with the learned potential PET-MAD and D3 (261 atoms): 952 s on 16 vCPUs (AMD EPYC).", "r²SCAN+rVV10 potentials and edges of a bulk crystal in our DFT code, 2 runs (8 to 12 atoms): 4 to 17 s each on 16 vCPUs (AMD EPYC).", "HSE06 band edges of a bulk crystal in our DFT code, 2 runs (8 to 12 atoms): 8 to 21 s each on 16 vCPUs (AMD EPYC).", "r²SCAN+rVV10 relaxation of a slab in our DFT code, 6 runs (261 atoms): 3,631 to 4,233 s each on 60 vCPUs (Intel Xeon).", "r²SCAN+rVV10 single point of a slab in our DFT code, 2 runs (261 atoms): 820 to 1,214 s each on 60 vCPUs (Intel Xeon).", "r²SCAN+rVV10 relaxation of a slab in our DFT code, 3 runs (96 to 165 atoms): 252 to 503 s each on 16 vCPUs (Intel Xeon).", "r²SCAN+rVV10 single point of a slab in our DFT code, 3 runs (96 to 165 atoms): 107 to 289 s each on 16 vCPUs (Intel Xeon)."]}